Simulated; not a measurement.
{"property": "cleavage with guests", "host": "MoSi2", "host_structure": "C11b", "plane": "(0 0 1)", "guest": "Nb on Mo sites", "coverage": "2.44 per nm², which is 1 in 4 of the plane's own cells", "series": ["The cleavage of C11b MoSi2 on (0 0 1), with guests on Mo sites, 1 in 4 cells", "The cleavage of C11b MoSi2 on (0 0 1), with Nb on Mo sites"], "definition": "The guests lie in an ordered sheet at the cut. The work of separation is the energy to part the crystal at a cut, per unit area, and so is the sum of the two new faces' energies. The rigid one moves the two sides apart with no atom relaxed, and the traction is its slope with the opening. The relaxed work's change for each guest is the guest's energy on the new face less that in the crystal, which is the segregation energy in Rice and Wang's theory of embrittlement. A negative one weakens the crystal. The number of guests is fixed, as in a fast fracture, and every cell is neutral. The relaxed work takes them from their lowest form in the crystal to their lowest on a face, and the rigid one parts the crystal as it has relaxed around them. The rigid values are those of one cut. The cut one layer further along, or one that leaves the guests on the other half, can be weaker. Other defects of the same atoms in the crystal, such as an interstitial guest beside a vacancy, weren't searched, and may be lower. The z axis is the plane's normal, so a slab's upper face is (0 0 1).", "method": "r²SCAN in VASP 6.6.1 (a patched build), on 36 sites that are 11.7 Å thick, in a cell of 6.40 × 6.40 Å, with about 12.5 Å of vacuum once they're apart. The learned potential PET-MAD ranked the plane's cuts, of which r²SCAN's lowest was taken, and searched the clean faces for a reconstruction in this cell. It then relaxed the guest from the faces' outermost Mo sites, and from each sort of Mo site in the crystal, in 22 relaxations. r²SCAN relaxed the lowest forms, and every value and structure here is DFT's. In the crystal the plane's lattice and the cell's lean were held, and its height relaxed on the coarser mesh, so the traction at no opening isn't quite zero. Moments were tried with the guest in the crystal and on a face. In the guest's relaxations, the host's own atoms were given moments only on a face whose clean form has some. Proposed forms in which a layer peels off were left out, since in a metastable crystal they begin another phase. So were clean faces on which the search's heat or hard shakes had put an atom on another element's site, or sunk one metal below another, which takes diffusion. The slab's middle, with 12 of its atoms, was held as in the crystal. The rest was relaxed on 16 k-points, and the energy is on 49 k-points, with Methfessel–Paxton smearing of 0.2 eV and, where its faces differ, a dipole correction. A relaxation had that only if the slab has a gap and its two vacuum levels differ by over 1 eV. The closed cell has the same points in the plane, and its cut was opened by lengthening its third vector, with fewer points along that as it opens, which can move the curve's tail by up to 3% of the work. All values are from plane waves to 600 eV and the PAW datasets Mo_sv_GW, Si and Nb_sv_GW. Stresses were corrected for the basis's Pulay stress. Moments, parallel on each face, were tried on any d elements among the atoms that lose bonds. A magnetic state is given if it's over 4 meV lower, so where moments are just setting in, a traction can be too high by a few per cent of the peak. PBEsol, RPBE and r²SCAN+rVV10 repeated the key energies, and the traction at r²SCAN's peak, as single points on its structures, strained to their own lattices, but for r²SCAN+rVV10, which is on r²SCAN's. The other functionals had the starting moments of r²SCAN's magnetic states, and tried no others. Bader's charges are from critic2. Neighbours are listed out to 3.14 Å, or to 1.22 times the nearest one's distance if that is more, and gaps are those on the k-mesh. There is no spin–orbit coupling, zero-point motion or temperature.", "known_errors": "Values of this sort haven't been checked against measurements. In a few tests, a finer k-mesh, a thicker slab or single points in a second code, our DFT code, moved a guest's change in the relaxed work by about 0.01 eV, or under 1% of its cell's work. A harder search of 9 random cases moved none by over 0.01 eV. Those forms are included, but a face, or a guest on a site, may have a lower one too. The changes in the rigid work and the traction depend far more on the guest's form, and on how it lies to the cut: with N in AlN, two equally low forms give the first as 0.0 and −1.0 eV. ", "change_in_the_relaxed_work_eV_per_guest": {"r2SCAN": -0.42, "PBEsol": -0.37, "RPBE": -0.35, "r2SCAN+rVV10": -0.43}, "agreement_on_that_change": "The methods agree on the sign. They span 0.08 eV, or 20% of their mean size.", "change_in_the_relaxed_work_percent": {"r2SCAN": -3.4, "PBEsol": -2.7, "RPBE": -3.1, "r2SCAN+rVV10": -3.1}, "change_in_the_rigid_work_eV_per_guest": {"r2SCAN": -0.12, "PBEsol": -0.11, "RPBE": -0.1, "r2SCAN+rVV10": -0.13}, "change_in_the_peak_traction_percent": {"r2SCAN": -2.1, "PBEsol": -2.0, "RPBE": -1.9, "r2SCAN+rVV10": -2.1}, "agreement_on_the_traction's_change": "The methods agree on the sign. They span 0.2 percentage points, or 10% of their mean size.", "relaxed_work_of_separation_J_per_m2": {"with_guests": {"r2SCAN": 4.76, "PBEsol": 5.13, "RPBE": 4.21, "r2SCAN+rVV10": 5.31}, "clean": {"r2SCAN": 4.93, "PBEsol": 5.27, "RPBE": 4.35, "r2SCAN+rVV10": 5.48}}, "peak_traction_GPa": {"with_guests": {"r2SCAN": 34.6, "PBEsol": 35.1, "RPBE": 31.6, "r2SCAN+rVV10": 35.6}, "clean": {"r2SCAN": 35.4, "PBEsol": 35.8, "RPBE": 32.2, "r2SCAN+rVV10": 36.3}}, "cut": {"bonds_broken_in_the_cell": "8 Mo–Si of 2.62 Å, 16 Si–Si of 2.63 Å", "outermost_atoms": "4 Si on both faces", "gap_between_its_atomic_planes_ang": 1.33}, "perfect_crystal_r2SCAN": {"space_group": "I4/mmm (139)", "conventional_cell_to_which_the_indices_refer": {"a_ang": 3.202, "c_ang": 7.817}, "atoms": [{"element": "Si", "neighbours_ang": "1 Si at 2.575, 4 Mo at 2.605, 1 Mo at 2.621, 4 Si at 2.628", "bader_charge_e": -0.05}, {"element": "Mo", "neighbours_ang": "8 Si at 2.605, 2 Si at 2.621", "bader_charge_e": 0.09}]}, "guest_in_the_crystal_r2SCAN": {"distance_from_the_cut's_middle_ang": 1.98, "neighbours_ang": "8 Si at 2.630, 2 Si at 2.642, 4 Mo at 3.202", "bader_charge_e": 0.74, "expansion_along_the_normal_ang": 0.05, "starts_on_the_coarser_mesh": [{"start": "one of the search's", "ended": "as the one given"}], "structure": {"cell_ang": [[6.404, 0.0, 0.0], [0.0, 6.404, 0.0], [-1.601, -1.601, 11.779]], "atoms_ang": ["Si 0.000 0.000 0.678", "Mo 1.604 -1.598 1.973", "Si 0.000 0.000 3.259", "Si 1.601 -1.601 4.590", "Mo 3.199 -3.199 5.879", "Si 1.601 -1.601 7.175", "Si 3.190 -3.191 8.506", "Si 3.191 -3.190 11.126", "Si 0.000 3.202 0.679", "Mo 1.604 1.598 1.973", "Si 0.000 3.202 3.254", "Si 1.601 1.601 4.594", "Mo 3.199 -0.003 5.879", "Si 1.601 1.601 7.174", "Si 3.190 -0.012 8.506", "Mo 4.803 -1.601 9.816", "Si 3.191 -0.011 11.126", "Si 3.202 0.000 0.678", "Mo 4.800 -1.598 1.973", "Si 3.202 0.000 3.263", "Si 4.803 -1.601 4.594", "Mo 6.407 -3.199 5.879", "Si 4.803 -1.601 7.174", "Si 6.416 -3.191 8.506", "Mo 8.005 -4.803 9.816", "Si 6.416 -3.190 11.125", "Si 3.202 3.202 0.678", "Mo 4.800 1.598 1.974", "Si 3.202 3.202 3.259", "Si 4.803 1.601 4.599", "Mo 6.407 -0.003 5.879", "Si 4.803 1.601 7.174", "Si 6.416 -0.012 8.506", "Mo 8.005 -1.601 9.816", "Si 6.416 -0.012 11.126", "Nb 4.803 -4.803 9.816"]}}, "guest_on_a_face_r2SCAN": {"face": "upper", "height_over_the_host's_outermost_atom_ang": -0.97, "neighbours_ang": "4 Si at 2.570, 4 Si at 2.725, 1 Si at 2.850", "bader_charge_e": 0.87, "work_function_eV": {"upper_face": 4.38, "lower_face": 4.6}, "starts_on_the_coarser_mesh": [{"start": "one of the search's", "ended": "as the one given"}], "structure": {"cell_ang": [[6.404, 0.0, 0.0], [0.0, 6.404, 0.0], [0.0, 0.0, 22.9]], "atoms_ang": ["Si 0.001 0.000 6.354", "Mo 1.602 -1.602 7.571", "Si 0.003 -0.002 8.843", "Si 1.602 -1.602 10.159", "Mo 3.203 -3.203 11.446", "Si 1.602 -1.602 12.734", "Si 3.210 -3.210 14.052", "Si 3.122 -3.121 16.557", "Si 0.001 3.201 6.354", "Mo 1.602 1.601 7.576", "Si 0.003 3.203 8.843", "Si 1.602 1.601 10.159", "Mo 3.203 0.000 11.446", "Si 1.602 1.601 12.734", "Si 3.210 0.007 14.052", "Mo 4.804 -1.602 15.295", "Si 3.122 -0.082 16.557", "Si 3.204 0.000 6.354", "Mo 4.804 -1.602 7.576", "Si 3.202 -0.002 8.843", "Si 4.804 -1.602 10.159", "Mo 6.405 -3.203 11.446", "Si 4.804 -1.602 12.734", "Si 6.398 -3.210 14.052", "Mo 8.006 -4.804 15.295", "Si 6.487 -3.121 16.557", "Si 3.204 3.201 6.354", "Mo 4.804 1.601 7.579", "Si 3.202 3.203 8.843", "Si 4.804 1.601 10.159", "Mo 6.405 0.000 11.446", "Si 4.804 1.601 12.734", "Si 6.398 0.007 14.052", "Mo 8.006 -1.602 15.308", "Si 6.487 -0.082 16.557", "Nb 4.804 -4.804 15.584"]}}, "clean_slab_r2SCAN": {"work_function_eV": 4.6, "largest_move_from_the_crystal's_sites_ang": 0.11}, "rigid_opening_with_guests_r2SCAN": {"columns": ["opening_ang", "energy_J_per_m2", "traction_GPa"], "rows": ["0 | 0.0 | -0.26", "0.25 | 0.386 | 26.6", "0.45 | 1.003 | 33.7", "0.58 | 1.449 | 34.6", "0.65 | 1.69 | 34.4", "0.9 | 2.516 | 31.2", "1.4 | 3.783 | 18.8", "2.2 | 4.631 | 5.18", "apart | 4.991 | –"]}, "rigid_opening_clean_r2SCAN": {"columns": ["opening_ang", "energy_J_per_m2", "traction_GPa"], "rows": ["0 | 0.0 | 0.0", "0.25 | 0.401 | 27.4", "0.45 | 1.034 | 34.5", "0.58 | 1.489 | 35.4", "0.65 | 1.736 | 35.1", "0.9 | 2.577 | 31.8", "1.4 | 3.857 | 18.7", "2.2 | 4.687 | 5.09", "apart | 5.039 | –"]}, "run_times": ["r²SCAN relaxation of the crystal, in VASP (3 atoms): 440 s on 16 vCPUs (AMD EPYC).", "a search of cuts and their faces on the learned potential PET-MAD (9 atoms): 59 s on 16 vCPUs (Intel Xeon).", "r²SCAN relaxation of a slab, in VASP (9 atoms): 159 s on 16 vCPUs (Intel Xeon).", "r²SCAN trial of moments, in VASP (9 atoms): 284 s on 16 vCPUs (AMD EPYC).", "r²SCAN relaxation of a slab, from a shake, in VASP (9 atoms): 330 s on 16 vCPUs (AMD EPYC).", "a search of faces in a wider cell on the learned potential PET-MAD (36 atoms): 459 s on 16 vCPUs (AMD EPYC).", "r²SCAN relaxation of a slab, in VASP, 2 runs (36 atoms): 299 to 741 s each on 32 vCPUs (AMD EPYC).", "r²SCAN trial of moments, in VASP, 3 runs (36 atoms): 410 to 1,728 s each on 32 vCPUs (AMD EPYC, Intel Xeon).", "r²SCAN relaxation of a slab, from a shake, in VASP (36 atoms): 1,895 s on 32 vCPUs (AMD EPYC).", "a search of a guest's sites on the learned potential PET-MAD (36 atoms): 65 s on 16 vCPUs (Intel Xeon).", "r²SCAN single point of the closed cell, in VASP, 3 runs (36 atoms): 225 to 1,012 s each on 32 vCPUs (AMD EPYC, Intel Xeon).", "r²SCAN single point of a slab, in VASP, 4 runs (36 atoms): 482 to 2,821 s each on 32 vCPUs (AMD EPYC, Intel Xeon).", "r²SCAN single point of a partly opened cut, in VASP, 14 runs (36 atoms): 619 to 1,570 s each on 32 vCPUs (AMD EPYC, Intel Xeon).", "PBEsol relaxation of the crystal, in VASP (3 atoms): 74 s on 16 vCPUs (AMD EPYC).", "PBEsol single point of the closed cell, in VASP, 2 runs (36 atoms): 348 to 476 s each on 32 vCPUs (AMD EPYC).", "PBEsol single point of a slab, in VASP, 4 runs (36 atoms): 273 to 546 s each on 32 vCPUs (AMD EPYC, Intel Xeon).", "PBEsol single point of a partly opened cut, in VASP, 2 runs (36 atoms): 374 to 545 s each on 32 vCPUs (AMD EPYC).", "RPBE relaxation of the crystal, in VASP (3 atoms): 117 s on 16 vCPUs (AMD EPYC).", "RPBE single point of the closed cell, in VASP, 2 runs (36 atoms): 332 to 337 s each on 32 vCPUs (AMD EPYC).", "RPBE single point of a slab, in VASP, 4 runs (36 atoms): 384 to 747 s each on 32 vCPUs (AMD EPYC, Intel Xeon).", "RPBE single point of a partly opened cut, in VASP, 2 runs (36 atoms): 376 to 609 s each on 32 vCPUs (AMD EPYC, Intel Xeon).", "r²SCAN+rVV10 single point of the closed cell, in VASP, 2 runs (36 atoms): 371 to 772 s each on 32 vCPUs (AMD EPYC, Intel Xeon).", "r²SCAN+rVV10 single point of a slab, in VASP, 4 runs (36 atoms): 496 to 1,759 s each on 32 vCPUs (AMD EPYC, Intel Xeon).", "r²SCAN+rVV10 single point of a partly opened cut, in VASP, 2 runs (36 atoms): 572 to 942 s each on 32 vCPUs (AMD EPYC).", "r²SCAN relaxation of the crystal with its guest, in VASP (36 atoms): 855 s on 32 vCPUs (Intel Xeon)."]}